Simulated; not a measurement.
{"property": "nucleation of a metal on a surface: a small cluster, flat against heaped", "metal": "Nb", "atoms": 3, "substrate": "Ag(111)", "series": ["Nb clusters on Ag(111), by the number of atoms", "Clusters of 3 atoms on Ag(111), by the metal", "Clusters of 3 Nb atoms, by the substrate"], "slab": "The slab was cut from the bulk crystal, and its lowest 32 atoms are held. Its cell has 64 atoms.", "method": "Plane-wave PAW DFT, with a dipole correction, a 3×3 k-mesh and 0.15 eV of Gaussian smearing, from which the energies are extrapolated to none. r²SCAN+rVV10 (cutoff 450 eV) chose the structures. RPBE (420 eV) and PBEsol (420 eV) relaxed those again wherever they give a value, with no wider search. Each of these has its own lattice constant. In the DFT code each final energy had a search for lower electronic states with collinear spins, which doesn't try every magnetic order. There is no spin–orbit, zero-point or thermal term, and no vibrations were calculated. The free atom is in each method's lowest state, which needn't be the real atom's.", "search": "The learned potentials PET-MAD-S v1.6.0 and PET-OMat-S v1.0.0 (with D3) relaxed 200 random, grown and altered starts, and any that split or came within 4.3 Å of its periodic image was dropped. r²SCAN+rVV10 at 450 eV on a 2×2 k-mesh shifted off Γ began to relax 7 of their low structures, and went on with 4, of which 2 had the full settings. A potential also chose some of the relaxations' steps, but every structure here ends on DFT's own forces (at most 0.06 eV/Å, or 0.08 in the other relaxed methods).", "definitions": "A cluster is heaped if an atom sits on top of others, or stands over 1.2 Å above one and clearly further from the slab, so an upright one counts. Any other is called flat, and can be tilted, puckered or even three-dimensional. Either may be a saddle. One under which a bond of the slab has parted counts apart, as reacted. Reactions, alloying and defects weren't searched for. But for their difference, the energies are of the lower of flat and heaped, and a positive binding is a gain.", "known_errors": "This method missed our own marks against measurements. In r²SCAN+rVV10, dimers' binding on metals had a median error of 47% (0.09 eV; always guessing the measured median gives 34%), too strong in 6 of 14, with the right sign in 10 of 11 changes over 0.1 eV. Lone atoms' binding, nearly all on metals, had a median error of 26% (0.53 eV; always guessing the measured median gives 15%), too strong in 21 of 26, with the right sign in 48 of 62 changes over 0.1 eV. Whether the flat cluster of six is the lower gave the observed wetting in 50 of 59 pairs, and wrongly said 'wets' in 9 and 'does not wet' in 0, while guessing that metals alone are wetted gets 50. No nitride, silica or passivated face was among these. A search of twice the effort from another seed, on 25 random pairs of this sort, ended over 0.1 eV lower for 8 of 129 structures and as much higher for 1 (by at most 1.2 eV, or 11% of that one's binding against free atoms). It found 6 forms that the first hadn't, and missed 3. With a denser mesh (and a metal one layer thicker) or a wider sheet, the binding per atom of 12 clusters of four against free atoms moved by at most 0.09 eV (2%). Heaped less flat moved by at most 0.11 eV (10% of its mean size), but for one case whose new search missed the lowest heap, by 2.0 eV.", "doubts": ["Some of these results are doubtful; see the notes after them."], "energies_eV": {"binding per atom, against lone adatoms": {"r²SCAN+rVV10": 1.81, "RPBE": 1.99, "PBEsol": 2.25}, "binding of the last atom, against a lone adatom": {"r²SCAN+rVV10": 2.58, "RPBE": 2.76, "PBEsol": 3.06}, "energy per atom over the bulk metal": {"r²SCAN+rVV10": 2.39, "RPBE": 2.25, "PBEsol": 2.36}, "binding per atom, against free atoms": {"r²SCAN+rVV10": 4.37, "RPBE": 4.14, "PBEsol": 5.35}}, "agreement_on_the_sign": {"binding per atom, against lone adatoms": "all 3 methods agree"}, "forms_not_found": {"heaped": "The potentials' search gave no heaped structure, so DFT tried none."}, "structures_in_r²SCAN+rVV10": {"surface_cell_ang": [[11.53, 0.0], [5.77, 9.99]], "flat": {"shape": "planar", "raised_atoms": 0, "distances_between_neighbours_ang": [2.41, 2.41, 2.41], "each_atom's_nearest_in_the_slab_ang": ["Ag 2.82, Ag 2.82, Ag 3.00", "Ag 2.82, Ag 2.82, Ag 3.00", "Ag 2.82, Ag 2.82, Ag 3.00"], "heights_over_the_clean_slab's_highest_atom_but_H_ang": [2.27, 2.27, 2.27], "largest_move_of_a_slab_atom_but_H_ang": 0.09, "bader_charge_e": 1.07, "atoms'_Hirshfeld_moments_muB": [0.0, 0.0, 0.0], "moment_of_the_cell_muB": 0.0, "work_function_eV": 3.5, "binding_within_the_cluster_lifted_off_and_frozen_eV": 7.05, "binding_of_that_frozen_cluster_to_the_slab_eV": 6.07, "distance_to_its_periodic_image_ang": 9.1, "atoms_from_its_middle_ang": ["Nb 0.00 1.39 0.00", "Nb -1.21 -0.70 0.00", "Nb 1.20 -0.70 0.00"], "nearest_slab_atoms_ang": ["Ag -1.49 0.86 -2.34", "Ag 1.49 0.86 -2.34", "Ag 0.00 -1.72 -2.34", "Ag 0.00 3.36 -2.27", "Ag 2.91 -1.68 -2.27", "Ag -2.91 -1.68 -2.27"]}}, "lone_adatom": {"binding_against_the_free_atom_eV": {"r²SCAN+rVV10": 2.56, "RPBE": 2.15, "PBEsol": 3.09}, "in_r²SCAN+rVV10": {"each_atom's_nearest_in_the_slab_ang": ["Ag 2.78, Ag 2.78, Ag 2.78"], "heights_over_the_clean_slab's_highest_atom_but_H_ang": [2.13], "largest_move_of_a_slab_atom_but_H_ang": 0.08, "bader_charge_e": 0.55, "atoms'_Hirshfeld_moments_muB": [3.5], "moment_of_the_cell_muB": 4.3, "work_function_eV": 3.85}}, "free_atom's_unpaired_electrons": {"r²SCAN+rVV10": 5.0, "RPBE": 5.0, "PBEsol": 5.0}, "bulk_metal_cohesive_energy_eV": {"r²SCAN+rVV10": 6.76, "RPBE": 6.39, "PBEsol": 7.7}, "clean_slab_in_r²SCAN+rVV10": {"work_function_eV": 4.53}, "other_runs": "Those of the lone adatom, the clean slab and the other references are in this pair's record of two atoms, and each smaller cluster's in its own.", "notes_on_the_results": {"doubts": ["The program questioned the state or energy of the free atom in PBEsol (fractionally_occupied_shell)."]}, "run_times": ["search for a cluster's structures on the learned potential PET-MAD-S v1.6.0 (67 atoms): 521 s on 8 vCPUs (AMD EPYC).", "search for a cluster's structures on the learned potential PET-OMat-S v1.0.0 (67 atoms): 215 s on 8 vCPUs (AMD EPYC).", "r²SCAN+rVV10 points of a first look at a cluster (first steps chosen on PET-MAD-S v1.6.0, corrected to them), in the DFT code, 3 runs (67 atoms): 18 to 19 s each on one H100.", "r²SCAN+rVV10 points of a first look at a cluster (first steps chosen on PET-OMat-S v1.0.0, corrected to them), in the DFT code, 4 runs (67 atoms): 16 to 18 s each on one H100.", "r²SCAN+rVV10 points that relax a cluster, with the search for lower states (first steps chosen on PET-MAD-S v1.6.0, corrected to them), in the DFT code (67 atoms): 55 s on one H100.", "r²SCAN+rVV10 points that relax a cluster, with the search for lower states (first steps chosen on PET-OMat-S v1.0.0, corrected to them), in the DFT code (67 atoms): 58 s on one H100.", "RPBE points that relax a cluster, with the search for lower states (first steps chosen on PET-MAD-S v1.6.0, corrected to them), in the DFT code (67 atoms): 32 s on one H100.", "PBEsol points that relax a cluster, with the search for lower states (first steps chosen on PET-MAD-S v1.6.0, corrected to them), in the DFT code (67 atoms): 28 s on one H100.", "r²SCAN+rVV10 single points of a cluster lifted off its slab, with the search for lower states, in the DFT code (3 atoms): 11 s on one H100."]}